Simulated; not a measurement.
{"subject": "A step of wet etching: the Zr–N bond of Zr(NH₂)₃–NHZr(NH₂)₃, attacked in water by HCl, with 3 further water molecules", "context": "The cluster is a free molecule that stands for one site of a nitrogen-rich nitride of Zr, with no lattice to hold it. A metal starts with at most four neighbours here, fewer than it has in many solids, and so may react far more easily than its film. Its levels include its uptake of water, which is taken to be fast, so they aren't like for like with a nonmetal's. It can take up only the case's own few waters, which it shares with any second metal, so it may still have too few. The etchant is met in hydrochloric acid and the SC-2 clean. Clusters and etchants are crossed systematically, so this needn't be a workable etch, and one step's rate isn't a film's etch rate.", "cluster_smiles": "[NH2][Zr]([NH2])([NH2])[NH:2][Zr:1]([NH2])([NH2])[NH2]", "etchant_smiles": "[ClH:3]", "numbered_atoms": "1 is the centre, 2 leaves it, and 3 or an atom like it attacks. Protons on N, O, S and halogens are free to move, so the names are of the starting forms.", "total_charge": 0, "method": {"search": "A learned potential (OrbMol-v2), with a correction for the solvent that we fitted to DFT, searched at random for the complexes, intermediates and saddles, with protons passing directly or by way of the other molecules. It kept only paths on which the named etchant breaks the named bond, though a water may bind the centre too, and which leave the cluster's other bonds whole. So an attack by another of the molecules, on another bond or on a capping group may be faster.", "structures_and_vibrations": "B3LYP-D4 in PySCF, in a C-PCM continuum of water with SMD's radii (but at least 2 Å for metals), then converged the lowest candidates, followed each saddle downhill to both its ends by relaxations in short steps, and gave the vibrations, by differences of its forces. Its basis is def2-SVP on H to F, and def2-TZVP on heavier atoms without the main groups' f functions, with diffuse functions on N, chalcogens and halogens. Every structure, vibration and energy here is from DFT or beyond. "}, "no_result": "No relaxation of [NH2][Zr]([NH2])([NH2])[NH][Zr]([NH2])([NH2])[NH2] converged with its bonds intact.", "run_times": ["search by a learned potential (OrbMol-v2) plus a model of solvation (33 atoms): 1,470 s on 32 vCPUs (AMD EPYC).", "search by a learned potential (OrbMol-v2) plus a model of solvation, 4 runs (11 to 22 atoms): 34 to 353 s each on 16 vCPUs (AMD EPYC, Intel Xeon).", "relaxation of the lowest candidates by B3LYP-D4 in C-PCM water, in PySCF, 2 runs (22 atoms): 437 to 2,245 s each on 8 vCPUs (AMD EPYC).", "relaxation of the lowest candidates by B3LYP-D4 in C-PCM water, in PySCF, 3 runs (2 to 13 atoms): 16 to 324 s each on 4 vCPUs (AMD EPYC).", "vibrations by B3LYP-D4 in C-PCM water, in PySCF, 3 runs (2 to 13 atoms): 7 to 360 s each on 4 vCPUs (AMD EPYC).", "search by a learned potential (OrbMol-v2) plus a model of solvation (2 atoms): 9 s on 4 vCPUs (AMD EPYC)."]}